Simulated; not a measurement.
{"formula": "LaCo2BC", "space_group": "Cmcm", "property": "magnetic ground state among collinear orders", "method": {"name": "r²SCAN", "program": "dft", "known_error": "On metals of V to Ni other than oxides and halides in our tests, it told rightly whether a magnet has a net moment or is an antiferromagnet in 82 of 96, made strong magnets' net moments 14% too large on average, and gave moments to 13 of 22 that have no magnetic order. Its competing phases and elements may have used any of our builds. Put on one zero, their energies agreed within 0.13 meV per atom in nine of ten, but about one magnetic run in fifty ended in another state."}, "notes": ["The moments are spins alone, and a site's is that within a sphere whose radius is about 0.4 of its atom's shortest bond.", "Plain r²SCAN's moments in the antiferromagnetic metals that we tested were about right where the measured ones are large, but 1 to 2 μB too high where those are about 2 μB or less. Plain r²SCAN also gives moments, small or large, to many metals that have no magnetic order."], "caution": "Some of these results are doubtful; see the notes after them.", "structure": {"cell": {"a": 3.898, "b": 10.044, "c": 6.554}, "sites": [["La", "4c", 0, 0.4484, 0.25], ["Co", "8f", 0, 0.1734, 0.0565], ["B", "4c", 0, 0.7351, 0.25], ["C", "4a", 0, 0, 0]], "relaxed_in": "r²SCAN", "starting_structure": "a guess, made by putting other elements into a structure that a learned potential had relaxed, and scaling its cell"}, "values": {"magnetic_order": "antiferromagnetic", "kind_of_order_is_decided_in_this_method": true, "net_moment_μB_per_formula_unit": 0.0, "site_moments_μB": {"Co": [0.87, -0.87], "B": [0.08, -0.08]}, "list_of_orders": [{"order": "the ground state's order (spins opposed in none of the Co–Co pairs at 2.52 Å, none at 2.61 Å and all at 3.52 Å)", "energy_meV_per_magnetic_atom": -6.6}, {"order": "spins opposed in all of the Co–Co pairs at 2.52 Å, none at 2.61 Å and all at 3.52 Å (0.5 μB on Co)", "energy_meV_per_magnetic_atom": -4.1}, {"order": "spins opposed in none of the Co–Co pairs at 2.52 Å, half at 2.61 Å and all at 3.52 Å (0.5 μB on Co)", "energy_meV_per_magnetic_atom": -0.9}, {"order": "no moments", "energy_meV_per_magnetic_atom": 0}]}, "ground_state": {"method": "r²SCAN", "program": "dft", "energy_above_hull_meV_per_atom": 367}, "notes_on_the_results": {"notes": ["By their coarse meshes of k-points, the list's energies can be several meV off.", "Spins are parallel out to 2.59 Å, and opposed in all of the Co–Co pairs at 3.56 Å and in none at 3.90 Å. The spins form (010) layers 1.5 to 3.5 Å apart, two up and two down. DFT often gives a metal weak moments that the real one lacks, so this one's may not be real.", "This is the lowest state found from 20 collinear starts. The list's distances and energies, per Co, are from rougher runs with fewer k-points, on the structure relaxed from parallel spins. With the two compared states relaxed and with the full k-points, this state lies 11.1 meV per Co below the state without moments."]}}